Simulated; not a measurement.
{"formula": "Y10Ge3Te3", "space_group": "P-62m", "property": "Bader charges", "method": {"name": "r²SCAN, with Bader's analysis of the density", "program": "our DFT code", "known_error": "In our tests on over 100 crystals, our DFT code's and VASP's mean charges of an element differed by 0.01 e in the median, and by about 0.3 e at most, in perchlorates, where our DFT code's match a calculation with all the electrons."}, "notes": ["Sites are numbered by element in the order of the structure's list, and are given only where an element's atoms differ by 0.05 e or more.", "A Bader charge is not an oxidation state: in a salt it's usually smaller, and in an alloy it also counts how the atoms share the space.", "Our own script averages the atoms' charges, and gives any maximum of the density on a bond between two like atoms of a non-metal or metalloid to those atoms.", "Electrons between the atoms, as in an electride, count as an atom's unless the density has a maximum there.", "The values leave out spin–orbit coupling."], "caution": "The crystal's structure or ground state is in some doubt; see the notes after the results.", "values": {"mean_charges_e": {"Y": 1.24, "Ge": -2.28, "Te": -1.84}, "charges_of_unlike_sites_e": {"Y1": 1.38, "Y2": 1.08, "Y3": 1.25}, "mean_basin_volumes_Å3": {"Y": 20.1, "Ge": 35.4, "Te": 37.0}}, "structure": {"cell": {"a": 8.786, "c": 6.249}, "sites": [["Y", "3f", 0.2482, 0, 0], ["Y", "3g", 0.7508, 0, 0.5], ["Y", "4h", "1/3", "2/3", 0.2425], ["Ge", "3f", 0.6146, 0, 0], ["Te", "3g", 0.3896, 0, 0.5]], "relaxed_in": "r²SCAN", "starting_structure": "a guess, made by putting other elements into a known structure and scaling its cell"}, "ground_state": {"method": "r²SCAN", "program": "our DFT code", "energy_above_hull_meV_per_atom": 78, "magnetic_order": "ferromagnetic"}, "notes_on_the_results": {"notes": ["The remaining notes are on the crystal's structure and ground state.", "DFT often gives a metal weak moments that the real one lacks, so this one's may not be real."]}, "run_times": {"this_property": ["Our DFT code, r²SCAN single point with Bader charges (16 atoms, 288 k-points, spin-polarised): 62 s on 16 vCPUs (AMD EPYC)."]}}